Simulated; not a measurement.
{"material": "I4/mmm KAgO(110) on Cmcm InPO₄(010)", "family": "junctions of semiconductors and insulators", "design": {"substrate": "InPO4", "film": "KAgO", "fit": 1}, "method": "One abrupt interface between two stoichiometric slabs in vacuum, at 0 K, with the film strained to the substrate. Indices are on the axes of each space group's standard setting. Each crystal was relaxed beforehand in r²SCAN+rVV10 in VASP. The learned potential PET-MAD ranked its faces and endings, and with D3 chose the arrangement, and but for magnetic metals and some other magnets set the film's thinning and inner displacements and each slab's far face, which DFT holds as they are. r²SCAN+rVV10 in our DFT code (PAW, 480 eV, dipole correction) relaxed up to 6 Å on each side of the interface, and the same atoms of each slab alone, for up to three pairs of endings. The values are those of the pair with the highest work of separation less the cost of its two cuts, which is the potential's less what the bare slabs gain in DFT. Band edges are those of the unstrained bulk crystals in HSE06, plus any spin–orbit shift from r²SCAN in VASP, lined up by the atoms' potentials in each slab's middle, and followed to the interface along any field there.", "check_against_measurements": {"summary": "The valence offsets were compared with published measurements on 103 pairs, whatever face was measured, and the conduction offsets on 40, many of them derived from measured gaps. They were 0.91 and 0.93 eV off (root mean square). Half of the valence offsets were within 0.38 eV, but 19 missed by over 1 eV, and the worst by 3.9 eV. Sorted afterwards, those with a face that is said to be made neutral by a partly filled plane, or with a warning of a field, did no better than predicting no change, and those with a gap of over 6 eV were about 1.2 eV off. The work and the dipole are unchecked. About a fifth of the library was added after this comparison: most of its magnets, ordered alloys and semimetals, every crystal of over 24 atoms, and those with Pr, Nd or a noble gas.", "properties": {"valence offset": {"bar": "missed, with a mean error in a change of 0.92 eV, against a bar of 0.35 and 1.76 for predicting no change", "least_change_taken_as_resolved": "0.95 eV"}, "conduction offset": {"bar": "missed, with a mean error in a change of 0.70 eV, against a bar of 0.35 and 1.42 for predicting no change", "least_change_taken_as_resolved": "0.95 eV"}}}, "known_limit": "Our DFT code often warns that a k-mesh, which is shifted off Γ, lacks the crystal's symmetry. For 107 bulk crystals with that warning, the HSE06 gaps were within 0.1 eV of VASP's. Its effect on the slabs is untested.", "warnings": ["Nothing tests how far the two crystals would react in time, or whether this interface could be grown. Other faces, endings or oxygen contents can give very different values."], "caution": "Some of these results are doubtful; see the notes after them.", "substrate": {"formula": "InPO4", "space_group": "Cmcm", "lattice_lengths_A": [5.329, 7.944, 6.783], "face": "(010)", "cells_in_the_ending": 1, "outer_planes_before_relaxing": "O₂, P at 0.8 Å, In₂O₂ at 1.8 Å, O₂ at 2.2 Å", "on_the_relaxed_bare_face": "each element's outermost atom lies at a depth of 0.0 Å for O, 1.0 Å for P and 2.1 Å for In", "hse06_gap_eV": 4.53, "r2scan_rvv10_gap_without_spin_orbit_coupling_eV": 3.34, "spin_orbit_coupling_included": true, "bare_ionisation_energy_eV": 9.56, "bare_electron_affinity_eV": 5.04}, "film": {"formula": "KAgO", "space_group": "I4/mmm", "lattice_lengths_A": [9.773, 9.773, 5.406], "face": "(110)", "cells_in_the_ending": 1, "outer_planes_before_relaxing": "K₂AgO₂, Ag₂ at 2.2 Å", "on_the_relaxed_bare_face": "each element's outermost atom lies at a depth of 0.0 Å for K, 0.3 Å for O and 0.3 Å for Ag", "note": "The lattice lengths are the unstrained crystal's, and the bare levels the strained film's.", "hse06_gap_eV": 2.96, "r2scan_rvv10_gap_without_spin_orbit_coupling_eV": 1.88, "spin_orbit_coupling_included": true, "bare_ionisation_energy_eV": 4.09, "bare_electron_affinity_eV": 1.13}, "fit": "2 cells of KAgO(110) on 2 of InPO₄(010), with [001] along [100], in 72.3 Å² and 192 atoms; the film is strained by −1.4% and −1.8% in the plane and +1.2% along its normal", "values": {"valence_offset_eV": 3.08, "conduction_offset_eV": 1.51, "work_of_separation_J_per_m2": 0.49, "shortest_distance_across_A": 2.71, "interface_dipole_eV": -2.4, "alignment": "staggered (type II), with the lower conduction edge in InPO₄ and the higher valence edge in KAgO"}, "standard_errors": {}, "definitions": {"valence_offset_eV": "The film's valence edge less the substrate's.", "conduction_offset_eV": "The film's conduction edge less the substrate's.", "work_of_separation_J_per_m2": "The energy to part the interface into two relaxed slabs, with the film still strained.", "shortest_distance_across_A": "The shortest distance between an atom of the substrate and one of the film.", "interface_dipole_eV": "How far joining raises the film's levels against the substrate's, from where a common vacuum level puts them."}, "search": ["the learned potential PET-MAD, with D3's dispersion, relaxed 32 placings, and has a work of separation of 0.76 J/m² for this one", "InPO₄ ends, before relaxing and in one cell of its face, in O₂, P at 0.8 Å, In₂O₂ at 1.8 Å, O₂ at 2.2 Å", "KAgO ends, before relaxing and in one cell of its face, in K₂AgO₂, Ag₂ at 2.2 Å"], "other_endings": [], "bonding": "shortest distance across 2.71 Å (K–O, the film's atom first); contacts within 1.17 times their covalent radii and 0.7 Å of both atoms' shortest: K–O 8.3 per nm² at 2.71–3.11 Å, K–P 2.8 per nm² at 3.38–3.39 Å", "structure": {"cell_A": [[5.329, 0.0, 0.0], [0.0, 13.567, 0.0], [0.0, 0.0, 53.76]], "symbols": "O O P O O In In O O P O O O O P O O In In O O P O O O O P O O In In O O P O O O O P O O In In O O P O O O O P O O In In O O P O O O O P O O In In O O P O O O O P O O In In O O P O O O O P O O In In O O P O O O O P O O In In O O P O O O O P O O In In O O P O O K K Ag O O Ag Ag O O Ag K K K K Ag O O Ag Ag O O Ag K K K K Ag O O Ag Ag O O Ag K K K K Ag O O Ag Ag O O Ag K K K K Ag O O Ag Ag O O Ag K K K K Ag O O Ag Ag O O Ag K K", "substrate_atoms": 120, "positions_from_the_learned_potential_A": [[3.4, 3.79, 6.74], [3.39, 6.38, 6.73], [2.89, 5.09, 7.37], [1.31, 5.08, 7.62], [3.7, 5.09, 8.74], [5.06, 3.43, 8.28], [5.05, 13.53, 8.28], [3.81, 1.7, 8.48], [1.2, 1.69, 8.43], [2.5, 1.69, 9.36], [2.55, 2.97, 10.16], [2.55, 0.42, 10.16], [0.04, 3.78, 10.32], [0.04, 6.4, 10.32], [0.01, 5.09, 11.08], [4.06, 5.09, 11.98], [1.27, 5.09, 11.98], [2.66, 3.39, 12.22], [2.66, 0.0, 12.22], [1.27, 1.7, 12.45], [4.06, 1.7, 12.45], [0.0, 1.7, 13.36], [0.0, 2.99, 14.15], [0.0, 0.41, 14.15], [2.66, 3.8, 14.26], [2.66, 6.38, 14.26], [2.66, 5.09, 15.05], [1.39, 5.09, 15.96], [3.94, 5.09, 15.96], [0.0, 3.39, 16.19], [0.0, 0.0, 16.19], [3.94, 1.7, 16.43], [1.39, 1.7, 16.43], [2.66, 1.7, 17.33], [2.66, 2.99, 18.12], [2.66, 0.41, 18.12], [0.0, 3.8, 18.23], [0.0, 6.38, 18.23], [0.0, 5.09, 19.02], [4.06, 5.09, 19.93], [1.27, 5.09, 19.93], [2.66, 3.39, 20.16], [2.66, 0.0, 20.16], [1.27, 1.7, 20.4], [4.06, 1.7, 20.4], [5.32, 1.63, 21.27], [5.29, 2.84, 22.19], [5.25, 0.26, 21.93], [2.65, 3.72, 22.32], [2.79, 6.28, 22.25], [2.86, 5.02, 23.07], [1.62, 5.13, 24.08], [4.2, 4.96, 23.92], [0.43, 3.27, 24.13], [5.08, 13.51, 23.93], [3.92, 1.62, 24.69], [1.4, 1.24, 24.14], [2.44, 1.54, 25.32], [1.96, 2.98, 25.66], [2.34, 0.52, 26.39], [3.4, 10.57, 6.74], [3.39, 13.17, 6.73], [2.89, 11.87, 7.37], [1.31, 11.87, 7.62], [3.7, 11.87, 8.74], [5.06, 10.21, 8.28], [5.05, 6.75, 8.28], [3.81, 8.48, 8.48], [1.2, 8.48, 8.43], [2.5, 8.48, 9.36], [2.55, 9.76, 10.16], [2.55, 7.2, 10.16], [0.04, 10.56, 10.32], [0.04, 13.18, 10.32], [0.01, 11.87, 11.08], [4.06, 11.87, 11.98], [1.27, 11.87, 11.98], [2.66, 10.17, 12.22], [2.66, 6.78, 12.22], [1.27, 8.48, 12.45], [4.06, 8.48, 12.45], [0.0, 8.48, 13.36], [0.0, 9.77, 14.15], [0.0, 7.19, 14.15], [2.66, 10.58, 14.26], [2.66, 13.16, 14.26], [2.66, 11.87, 15.05], [1.39, 11.87, 15.96], [3.94, 11.87, 15.96], [0.0, 10.17, 16.19], [0.0, 6.78, 16.19], [3.94, 8.48, 16.43], [1.39, 8.48, 16.43], [2.66, 8.48, 17.33], [2.66, 9.77, 18.12], [2.66, 7.19, 18.12], [0.0, 10.58, 18.23], [0.0, 13.16, 18.23], [0.0, 11.87, 19.02], [4.06, 11.87, 19.93], [1.27, 11.87, 19.93], [2.66, 10.17, 20.16], [2.66, 6.78, 20.16], [1.27, 8.48, 20.4], [4.06, 8.48, 20.4], [0.01, 8.42, 21.27], [0.04, 9.63, 22.19], [0.08, 7.05, 21.93], [2.68, 10.51, 22.32], [2.53, 13.07, 22.25], [2.47, 11.8, 23.07], [1.13, 11.74, 23.93], [3.72, 11.91, 24.08], [4.91, 10.05, 24.13], [0.25, 6.73, 23.93], [3.93, 8.02, 24.14], [1.42, 8.4, 24.69], [2.89, 8.32, 25.32], [3.37, 9.76, 25.66], [3.0, 7.3, 26.38], [1.32, 11.97, 47.02], [3.98, 9.6, 47.03], [3.98, 0.61, 46.7], [3.98, 12.14, 46.7], [1.31, 9.43, 46.7], [1.31, 9.49, 44.65], [3.98, 12.09, 44.65], [1.31, 9.43, 42.6], [3.98, 12.14, 42.6], [3.98, 0.61, 42.59], [3.97, 9.56, 42.4], [1.31, 12.02, 42.4], [3.98, 12.01, 39.91], [1.31, 9.56, 39.91], [1.31, 0.61, 39.72], [1.31, 12.14, 39.71], [3.97, 9.43, 39.71], [3.97, 9.47, 37.66], [1.31, 12.1, 37.66], [3.97, 9.43, 35.61], [1.31, 12.14, 35.61], [1.31, 0.61, 35.6], [1.31, 9.56, 35.4], [3.98, 12.02, 35.41], [1.36, 12.02, 32.89], [3.98, 9.55, 32.91], [1.28, 7.39, 32.78], [4.02, 12.14, 32.78], [1.31, 9.43, 32.78], [1.31, 9.48, 30.72], [4.14, 12.07, 30.71], [1.35, 9.39, 28.71], [4.25, 12.11, 28.7], [1.23, 7.36, 28.72], [4.02, 9.52, 28.34], [1.6, 11.91, 27.97], [3.98, 5.19, 47.02], [1.31, 2.82, 47.03], [1.31, 7.39, 46.7], [1.32, 5.35, 46.7], [3.98, 2.65, 46.7], [3.98, 2.7, 44.65], [1.32, 5.31, 44.65], [3.97, 2.65, 42.6], [1.31, 5.36, 42.6], [1.31, 7.39, 42.59], [1.31, 2.77, 42.4], [3.98, 5.23, 42.4], [1.31, 5.23, 39.91], [3.97, 2.77, 39.91], [3.98, 7.39, 39.72], [3.98, 5.36, 39.71], [1.31, 2.64, 39.71], [1.31, 2.68, 37.66], [3.98, 5.32, 37.66], [1.31, 2.65, 35.61], [3.98, 5.36, 35.61], [3.98, 7.39, 35.6], [3.97, 2.77, 35.4], [1.31, 5.23, 35.41], [3.93, 5.24, 32.89], [1.3, 2.77, 32.91], [3.99, 0.61, 32.78], [1.26, 5.36, 32.78], [3.96, 2.64, 32.78], [3.99, 2.7, 30.72], [1.16, 5.29, 30.71], [3.99, 2.61, 28.71], [1.09, 5.32, 28.7], [4.11, 0.57, 28.72], [1.32, 2.74, 28.33], [3.74, 5.13, 27.97]], "relaxed_positions_A": [[3.4, 3.79, 6.74], [3.39, 6.38, 6.73], [2.89, 5.09, 7.37], [1.31, 5.08, 7.62], [3.7, 5.09, 8.74], [5.06, 3.43, 8.28], [5.05, 13.53, 8.28], [3.81, 1.7, 8.48], [1.2, 1.69, 8.43], [2.5, 1.69, 9.36], [2.55, 2.97, 10.16], [2.55, 0.42, 10.16], [0.04, 3.78, 10.32], [0.04, 6.4, 10.32], [0.01, 5.09, 11.08], [4.06, 5.09, 11.98], [1.27, 5.09, 11.98], [2.66, 3.39, 12.22], [2.66, 0.0, 12.22], [1.27, 1.7, 12.45], [4.06, 1.7, 12.45], [0.0, 1.7, 13.36], [0.0, 2.99, 14.15], [0.0, 0.41, 14.15], [2.66, 3.8, 14.26], [2.66, 6.38, 14.26], [2.66, 5.09, 15.05], [1.39, 5.09, 15.96], [3.94, 5.09, 15.96], [0.0, 3.39, 16.19], [0.0, 0.0, 16.19], [3.94, 1.7, 16.43], [1.39, 1.7, 16.43], [2.66, 1.7, 17.33], [2.66, 2.99, 18.12], [2.66, 0.41, 18.12], [0.0, 3.8, 18.23], [0.0, 6.38, 18.23], [0.0, 5.09, 19.02], [4.06, 5.09, 19.93], [1.27, 5.09, 19.93], [2.66, 3.39, 20.16], [2.66, 0.0, 20.16], [1.27, 1.7, 20.4], [4.06, 1.7, 20.4], [5.32, 1.66, 21.3], [5.32, 2.9, 22.17], [5.25, 0.31, 21.99], [2.69, 3.73, 22.26], [2.79, 6.28, 22.21], [2.79, 5.02, 23.04], [1.51, 5.1, 23.97], [4.09, 4.97, 23.96], [0.29, 3.25, 24.21], [5.2, 13.5, 24.02], [3.97, 1.65, 24.72], [1.47, 1.31, 24.07], [2.46, 1.59, 25.3], [2.0, 3.02, 25.67], [2.3, 0.52, 26.32], [3.4, 10.57, 6.74], [3.39, 13.17, 6.73], [2.89, 11.87, 7.37], [1.31, 11.87, 7.62], [3.7, 11.87, 8.74], [5.06, 10.21, 8.28], [5.05, 6.75, 8.28], [3.81, 8.48, 8.48], [1.2, 8.48, 8.43], [2.5, 8.48, 9.36], [2.55, 9.76, 10.16], [2.55, 7.2, 10.16], [0.04, 10.56, 10.32], [0.04, 13.18, 10.32], [0.01, 11.87, 11.08], [4.06, 11.87, 11.98], [1.27, 11.87, 11.98], [2.66, 10.17, 12.22], [2.66, 6.78, 12.22], [1.27, 8.48, 12.45], [4.06, 8.48, 12.45], [0.0, 8.48, 13.36], [0.0, 9.77, 14.15], [0.0, 7.19, 14.15], [2.66, 10.58, 14.26], [2.66, 13.16, 14.26], [2.66, 11.87, 15.05], [1.39, 11.87, 15.96], [3.94, 11.87, 15.96], [0.0, 10.17, 16.19], [0.0, 6.78, 16.19], [3.94, 8.48, 16.43], [1.39, 8.48, 16.43], [2.66, 8.48, 17.33], [2.66, 9.77, 18.12], [2.66, 7.19, 18.12], [0.0, 10.58, 18.23], [0.0, 13.16, 18.23], [0.0, 11.87, 19.02], [4.06, 11.87, 19.93], [1.27, 11.87, 19.93], [2.66, 10.17, 20.16], [2.66, 6.78, 20.16], [1.27, 8.48, 20.4], [4.06, 8.48, 20.4], [0.01, 8.44, 21.3], [0.01, 9.68, 22.17], [0.08, 7.09, 21.99], [2.64, 10.51, 22.26], [2.54, 13.07, 22.21], [2.54, 11.81, 23.04], [1.24, 11.76, 23.96], [3.82, 11.88, 23.97], [5.04, 10.03, 24.21], [0.13, 6.72, 24.02], [3.86, 8.1, 24.07], [1.36, 8.43, 24.72], [2.87, 8.37, 25.3], [3.33, 9.8, 25.67], [3.02, 7.31, 26.32], [1.32, 11.98, 46.89], [3.98, 9.6, 46.9], [3.98, 0.61, 46.57], [3.99, 12.14, 46.57], [1.32, 9.44, 46.57], [1.32, 9.49, 44.52], [3.98, 12.09, 44.52], [1.31, 9.43, 42.47], [3.98, 12.15, 42.47], [3.98, 0.62, 42.46], [3.98, 9.56, 42.27], [1.32, 12.02, 42.27], [3.98, 12.02, 39.78], [1.31, 9.56, 39.78], [1.32, 0.62, 39.59], [1.32, 12.15, 39.58], [3.98, 9.43, 39.58], [3.98, 9.47, 37.53], [1.32, 12.11, 37.53], [3.98, 9.43, 35.48], [1.32, 12.15, 35.48], [1.32, 0.62, 35.47], [1.31, 9.56, 35.28], [3.98, 12.02, 35.28], [1.36, 12.04, 32.79], [3.98, 9.54, 32.8], [1.29, 7.4, 32.62], [4.02, 12.15, 32.61], [1.32, 9.43, 32.62], [1.3, 9.48, 30.57], [4.15, 12.08, 30.56], [1.3, 9.4, 28.54], [4.26, 12.11, 28.53], [1.16, 7.36, 28.52], [3.98, 9.51, 28.28], [1.6, 11.92, 27.83], [3.99, 5.19, 46.89], [1.32, 2.82, 46.9], [1.32, 7.4, 46.57], [1.32, 5.36, 46.57], [3.98, 2.65, 46.57], [3.98, 2.71, 44.52], [1.32, 5.31, 44.52], [3.98, 2.65, 42.47], [1.32, 5.36, 42.47], [1.32, 7.4, 42.46], [1.31, 2.78, 42.27], [3.98, 5.24, 42.27], [1.32, 5.24, 39.78], [3.98, 2.78, 39.78], [3.98, 7.4, 39.59], [3.98, 5.37, 39.58], [1.31, 2.65, 39.58], [1.31, 2.69, 37.53], [3.98, 5.33, 37.53], [1.31, 2.65, 35.48], [3.98, 5.36, 35.48], [3.98, 7.4, 35.47], [3.98, 2.78, 35.28], [1.32, 5.24, 35.28], [3.94, 5.26, 32.79], [1.32, 2.76, 32.8], [4.0, 0.61, 32.63], [1.27, 5.36, 32.61], [3.98, 2.65, 32.62], [4.01, 2.69, 30.57], [1.16, 5.3, 30.55], [4.02, 2.61, 28.54], [1.05, 5.33, 28.52], [4.16, 0.58, 28.53], [1.34, 2.73, 28.28], [3.72, 5.14, 27.83]], "largest_force_eV_per_A": 0.032}, "notes_on_the_results": {"warnings": ["The slab of InPO₄ carries a field, by which its levels are put 0.15 eV lower at the interface than in its middle. The values are less sure for that.", "The joined cell has next to no gap in r²SCAN, so the offsets depend on how the states there are filled."]}, "run_times": ["structure search with the learned potential PET-MAD and D3 (192 atoms): 831 s on 16 vCPUs (AMD EPYC).", "r²SCAN+rVV10 potentials and edges of a bulk crystal in our DFT code, 2 runs (12 atoms): 8 to 13 s each on 16 vCPUs (AMD EPYC).", "HSE06 band edges of a bulk crystal in our DFT code, 2 runs (12 atoms): 18 to 20 s each on 16 vCPUs (AMD EPYC).", "r²SCAN+rVV10 relaxation of a slab in our DFT code, 3 runs (72 to 192 atoms): 82 to 1,185 s each on 16 vCPUs (AMD EPYC, Intel Xeon).", "r²SCAN+rVV10 single point of a slab in our DFT code, 3 runs (72 to 192 atoms): 48 to 287 s each on 16 vCPUs (AMD EPYC, Intel Xeon)."]}